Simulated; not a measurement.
{"property": "local vibrational modes of a defect", "host": "zinc-blende GaSb", "formula": "GaSb", "defect": "Si on a site of Sb", "symbol": "Si_Sb", "charge": "-1", "space_group_of_the_host": "F-43m", "series": ["Local modes of an atom on a site of Sb in zinc-blende GaSb", "Local modes of Si_Sb in zinc-blende GaSb, by charge", "Local modes of Si_Sb(-1) across hosts"], "method": "Every value is calculated by DFT, and not measured, in the plane-wave PAW program VASP 6.6.1, and is in the meta-GGA r²SCAN unless it's under another method's name. The cell has 64 sites, on the lattice of r²SCAN in our DFT code, with a shifted 2×2×2 k-mesh, a cutoff of 500 eV and the PAW files Ga_d_GW, Sb_GW and Si. Its charge has a uniform background, and its forces no correction for that. Each run began with a rough one in PBEsol, from neutral atoms, whose mismatch in charge can set off a BRMIX warning there. The form and spin that it starts from were the lowest at this charge in HSE06, in a search of many sites, shapes and spins in our DFT code, on an earlier build, in which this charge is stable for some Fermi levels. That leaves out states whose carrier spreads into the host's bands. Such a search misses a lower form in about 4% of cases. r²SCAN relaxed that start, and moved the light atom (Si#1) by ±0.02 Å along three axes. The other force constants began as the perfect supercell's in r²SCAN, with guessed springs for new bonds. Those that a local mode needs were then calculated, by further moves along it, until at least 95% of it lay along calculated moves. That analysis is by our own code. To compare methods, r²SCAN, the screened hybrid HSE06 and the GGAs PBEsol and RPBE were each set to relax the defect in a cell of 64 sites with one k-point, and to move it there along the highest of those modes, up to three (only the highest of a degenerate set), allowing for a small change in their shape. All keep that one lattice. Each method's own would change its values. There is no dispersion term, spin–orbit coupling, temperature or zero-point expansion of the lattice.", "lab_check": "For modes of heavier atoms, r²SCAN passed a check against 45 measured lines in semiconductors, with none in an oxide. It found no mode for one. Its harmonic values of the rest were 2.0% off on average and 9% at worst, and its changes between defects in one host were 8% off, with the right sign in 269 of the 270 that were over 3%. HSE06 was about 2% off, and PBEsol and RPBE 3 to 4% too low. Over both H and heavier atoms, 45 isotope shifts were 4.6% off. Most of the measured lines were read in abstracts, reviews and tables, and no mode in a gap of the host's bands was among them.", "known_error": "No larger cell was tried in this host. In silicon, a cell of this size with this k-mesh mostly gave wavenumbers up to 3% lower than one of 216 sites, and another structure for H beside Pt or Ag. Harder PAW files at 950 eV changed 115 defects' modes by 0.5% on average and 7% at most. Moving every atom changed three defects' by at most 0.2%. A mode near a band's edge can count as local in one cell and not in another, and one can be missed if it's weakly localised, above all in a gap, or if it lies mostly on a displaced neighbour. Under 1,000 cm⁻¹ HSE06's values, which come from its forces, are now and then rough. ", "definitions": "A local mode here lies outside the perfect crystal's phonon bands (over 1% above their top, or in a gap and 2.5% clear of them), and has at least 30% of its kinetic energy on the light atoms and their neighbours. The defect's other atoms may have modes of their own, which are given apart, and only where they were calculated and lie over 2% above the bands. The point group is that of the atoms within about 3 Å of the defect, to 0.05 Å. Modes that it makes degenerate are given as one, at their mean, since the cell's shape and its k-points can split them, and can lower the point group too. Wavenumbers are harmonic unless they're called anharmonic, and are for each element's commonest isotope. Whether a mode shows in infrared absorption or Raman scattering isn't calculated. A light atom's force constants and own wavenumbers are with every other atom held, along its three principal axes, and aren't lines of a spectrum. Its quartiles are those of the wavenumbers among which its kinetic energy along that axis is shared once all atoms move. Inside the host's bands these are rough, since they rest mostly on the perfect crystal's force constants, and are no sharp lines. A small v is a vacancy.", "structure_in_r²SCAN": {"shape": "One Si lies on a 4-fold site of Sb, with 4 Ga at 2.43 Å.", "point_group": "Td", "atoms_Å": {"Si#1": "0.000 0.000 0.000", "Ga#2": "1.403 -1.403 1.405", "Ga#3": "1.403 1.404 -1.402", "Ga#4": "-1.403 1.404 1.404", "Ga#5": "-1.404 -1.403 -1.402"}, "largest_force_left_eV/Å": 0.004}, "electrons_in_r²SCAN": {"net_spin_μB": 0, "least_gap_within_one_spin_at_the_k_point_eV": 1.02, "energies_of_other_net_spins_above_it_unrelaxed_with_64_sites_and_one_k_point_eV": {"2 μB": 0.95}}, "top_of_the_host's_phonon_bands_in_r²SCAN": "232 cm⁻¹, from the force constants of a perfect cell of 216 sites. Those lack the long-range field of the longest longitudinal optical waves, which may lie higher, or in a gap. Without that field a gap among the optical bands can also close, and a mode in it then isn't listed.", "local_modes": [{"r²SCAN_wavenumber_cm⁻¹": 354, "degeneracy": 3, "split_in_this_cell_into_cm⁻¹": [355, 354, 354], "lies": "53% above the host's phonon bands", "shares_of_its_kinetic_energy": {"Si#1": 0.8, "Ga#2": 0.05, "Ga#3": 0.05, "Ga#4": 0.05, "Ga#5": 0.05}, "isotopes_in_r²SCAN": [{"change": "³⁰Si in place of ²⁸Si at Si#1", "wavenumber_cm⁻¹": 345, "shift_cm⁻¹": -9.5}], "by_method_with_64_sites_and_one_k_point_cm⁻¹": {"r²SCAN": 359, "HSE06": 364, "PBEsol": 349, "RPBE": 360}, "methods'_range_as_%_of_their_mean": 4.3}], "light_atoms_in_r²SCAN": [{"atom": "Si#1", "neighbours_Å": {"Ga#5": 2.43, "Ga#3": 2.431, "Ga#2": 2.431, "Ga#4": 2.431}, "principal_axes": [{"axis": "-0.70 -0.65 -0.31", "force_constant_eV/Å²": 10.6, "own_wavenumber_cm⁻¹": 322, "quartiles_cm⁻¹": [350, 350, 350]}, {"axis": "-0.35 -0.06 0.93", "force_constant_eV/Å²": 10.6, "own_wavenumber_cm⁻¹": 321, "quartiles_cm⁻¹": [350, 350, 350]}, {"axis": "-0.62 0.76 -0.18", "force_constant_eV/Å²": 10.6, "own_wavenumber_cm⁻¹": 321, "quartiles_cm⁻¹": [350, 350, 350]}]}], "bonds_by_method_with_64_sites_and_one_k_point_Å": {"mean from Si#1 to Ga#5, Ga#3, Ga#2 and Ga#4": {"r²SCAN": 2.431, "HSE06": 2.436, "PBEsol": 2.432, "RPBE": 2.425}}, "host_crystal": {"primitive_cell_Å": ["3.0663 -3.0663 0.0000", "-3.0662 0.0000 -3.0659", "3.0663 3.0663 0.0000"], "supercell_matrices": {"64 sites": [[2, 4, 2], [2, 0, 2], [2, 0, -2]]}}, "run_times": ["r²SCAN relaxation, force constants and local modes, in VASP, in the small cell, on a 2×2×2 k-mesh (64 atoms): 3,403 s on 32 vCPUs (Intel Xeon).", "r²SCAN relaxation and displacements, in VASP, in the small cell (64 atoms): 509 s on 16 vCPUs (AMD EPYC).", "HSE06 relaxation and displacements, in VASP, in the small cell (64 atoms): 1,598 s on 32 vCPUs (Intel Xeon).", "PBEsol relaxation and displacements, in VASP, in the small cell (64 atoms): 368 s on 16 vCPUs (AMD EPYC).", "RPBE relaxation and displacements, in VASP, in the small cell (64 atoms): 238 s on 16 vCPUs (Intel Xeon).", "r²SCAN single point at another spin, in VASP, in the small cell (64 atoms): 158 s on 32 vCPUs (Intel Xeon)."]}